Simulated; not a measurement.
{"formula": "NaRaSc(BO3)2", "space_group": "R-3", "property": "band gap", "method": {"name": "HSE06, without phonons or spin–orbit coupling, but for the values that name the coupling", "program": "dft", "known_error": "In our tests on crystals other than halides to which it gave 4 to 6 eV, HSE06 missed 14 measured band gaps by 0.4 eV on average, nearly always too narrow, and 28 edges of absorption by as much, either way."}, "notes": ["The change that spin–orbit coupling makes to the gap is from HSE06 made self-consistent with it.", "The remaining notes are on the crystal's structure and ground state.", "Nearly all the compounds of Ra from which the hull is built are copies of like elements' compounds, so a missing competing phase is likelier than usual."], "values": {"band_gap_eV": 5.35, "gap_type": "direct", "valence_top_at": "Γ", "conduction_bottom_at": "Γ", "least_direct_gap_eV": 5.35, "band_gap_with_spin_orbit_eV": 5.35, "least_direct_gap_with_spin_orbit_eV": 5.35}, "structure": {"cell": {"a": 5.265, "c": 36.039}, "sites": [["Na", "6c", 0, 0, 0.1282], ["Ra", "6c", 0, 0, 0.3976], ["Sc", "3a", 0, 0, 0], ["Sc", "3b", 0, 0, 0.5], ["B", "6c", 0, 0, 0.2024], ["B", "6c", 0, 0, 0.2991], ["O", "18f", 0.0322, 0.5164, 0.3684], ["O", "18f", 0.0353, 0.4692, 0.8684]], "relaxed_in": "r²SCAN", "starting_structure": "a guess, made by putting other elements into another crystal's structure, with its cell estimated from like compounds, by learned potentials and a fit to DFT's volumes"}, "ground_state": {"method": "r²SCAN", "program": "dft", "energy_above_hull_meV_per_atom": 0, "band_gap_eV": 4.22, "band_gap_with_spin_orbit_eV": 4.23, "magnetic_order": "none"}, "run_times": {"this_property": ["HSE06 single point with band energies (22 atoms, 25 k-points, bands at 3 k-points): 28 s on 32 vCPUs (Intel Xeon).", "HSE06 single point (22 atoms, 16 k-points): 15 s on 16 vCPUs (Intel Xeon).", "HSE06+SOC single point (22 atoms, 16 k-points): 2.3 min on 32 vCPUs (Intel Xeon).", "Together these used 93 vCPU-minutes."]}}